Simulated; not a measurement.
{"series": "Wet etching by H₃O⁺ (hydrolysis), with no further water molecules: M(OH)₃–OM(OH)₃", "what_changes": "the element M", "about": "These values are gathered from the members' own records, and the series may have further members that aren't given here. A pair of members is compared in the methods that have both. The methods disagree on it if two put it in opposite orders, each by more than any stated margin, and it's otherwise too close to tell if one is within that margin. Signs are counted likewise. A percentage is null where the mean size is within the margin. Agreement between methods doesn't show that they're right.", "quantities": [{"quantity": "the free-energy barrier at 25 °C, in kJ/mol, as the largest rise from the separate reactants, their complex or an intermediate", "methods_and_checks": ["Each cluster is a free molecule, whose name gives the bond that breaks after a dash, or as atoms 1 and 2 of its SMILES, and one step's rate isn't a film's etch rate. The functionals' values are def2-TZVPD single points by PySCF 2.15.1, in SMD water unless another continuum is named, on B3LYP-D4's structures, which a learned potential proposed, and with B3LYP-D4's vibrations. Any CCSD(T) is Psi4 1.11's DLPNO, with MP2's correction to the basis limit and ωB97M-V's solvation. The separate reactants are the cluster alone, and the etchant with its waters, each at 1 mol/L but for water, which is pure. Every method's barrier is along the path whose top is the lowest found by ωB97M-V, though it may start from a minimum beside that path, and every method's highest free energy is on that same path, which needn't be the lowest by the other methods. These calculations missed their check against measurements. ωB97M-V's barriers are 13 kJ/mol (17%) off on average for molecules in water, and order 49 of 53 clearly different pairs rightly, but its differences are about as far off as the measured ones are large. Against films' etch rates it's 27 kJ/mol (30%) off for Si, Ge and their compounds, and 44 (54%) too low for metals' oxides. It orders only 24 of 35 clear pairs of films rightly, and wrongly makes nitride faster than silica in dilute HF, and Ge slower than Si in H₂O₂.", "The continuum alone hydrates a small ion too weakly, so with few waters the separate reactants lie too high, by tens of kJ/mol where there are none, and the levels above them are too low. The barrier can still be much higher, with so little water to carry a proton or hydrate the group that leaves.", "Water's own path also runs in such a bath, so a barrier above water's doesn't mean that this etchant slows the step.", {"for": ["Sn(OH)₃–OSn(OH)₃", "Ti(OH)₃–OTi(OH)₃", "Zr(OH)₃–OZr(OH)₃", "Hf(OH)₃–OHf(OH)₃"], "about": "A metal starts with at most four neighbours here, fewer than it has in many solids, and so may react far more easily than its film. Its levels include its uptake of water, which is taken to be fast, so they aren't like for like with a nonmetal's. It can take up only the case's own few waters, which it shares with any second metal, so it may still have too few."}], "members": [{"member": "Si(OH)₃–OSi(OH)₃", "note": "Associative.", "ωB97M-V": 87.8, "PBE0-D3(BJ)": 98.1, "r²SCAN-D4": 95.9, "LC-ωPBE-D3(BJ)": 93.1, "CCSD(T)": 91.8, "ωB97M-V in C-PCM": 78.4}, {"member": "Ge(OH)₃–OGe(OH)₃", "note": "Associative.", "ωB97M-V": 56.6, "PBE0-D3(BJ)": 66.3, "r²SCAN-D4": 62.6, "LC-ωPBE-D3(BJ)": 65.2, "ωB97M-V in C-PCM": 47.4}, {"member": "Sn(OH)₃–OSn(OH)₃", "note": "Hydrolysis.", "ωB97M-V": 50.7, "PBE0-D3(BJ)": 44.6, "r²SCAN-D4": 47.7, "LC-ωPBE-D3(BJ)": 50.9, "ωB97M-V in C-PCM": 68.9}, {"member": "Ti(OH)₃–OTi(OH)₃", "note": "Hydrolysis.", "ωB97M-V": 52.3, "PBE0-D3(BJ)": 50.1, "r²SCAN-D4": 52.7, "LC-ωPBE-D3(BJ)": 48.2, "ωB97M-V in C-PCM": 68.9}, {"member": "Zr(OH)₃–OZr(OH)₃", "note": "Hydrolysis.", "ωB97M-V": 61.1, "PBE0-D3(BJ)": 55.6, "r²SCAN-D4": 58.4, "LC-ωPBE-D3(BJ)": 57.7, "ωB97M-V in C-PCM": 98.2}, {"member": "Hf(OH)₃–OHf(OH)₃", "note": "Hydrolysis.", "ωB97M-V": 67.0, "PBE0-D3(BJ)": 59.7, "r²SCAN-D4": 62.9, "LC-ωPBE-D3(BJ)": 63.3, "ωB97M-V in C-PCM": 107.8}], "agreement": {"margin": 4.0, "all methods": {"on_each_member's_sign": {"agree": 6, "disagree": 0}, "on_each_pair's_order": {"agree": 8, "disagree": 6, "too_close_to_tell": 1}}, "PBE0-D3(BJ) against ωB97M-V": {"on_each_member's_sign": {"agree": 6, "disagree": 0}, "on_each_pair's_order": {"agree": 12, "disagree": 2, "too_close_to_tell": 1}, "mean_difference": -0.183, "mean_absolute_difference_as_percent_of_the_mean_size": 10.9, "mean_absolute_difference_in_changes_between_members_as_percent_of_their_mean_size": 59.2}, "r²SCAN-D4 against ωB97M-V": {"on_each_member's_sign": {"agree": 6, "disagree": 0}, "on_each_pair's_order": {"agree": 12, "disagree": 1, "too_close_to_tell": 2}, "mean_difference": 0.783, "mean_absolute_difference_as_percent_of_the_mean_size": 6.5, "mean_absolute_difference_in_changes_between_members_as_percent_of_their_mean_size": 38.9}, "LC-ωPBE-D3(BJ) against ωB97M-V": {"on_each_member's_sign": {"agree": 6, "disagree": 0}, "on_each_pair's_order": {"agree": 12, "disagree": 1, "too_close_to_tell": 2}, "mean_difference": 0.483, "mean_absolute_difference_as_percent_of_the_mean_size": 6.7, "mean_absolute_difference_in_changes_between_members_as_percent_of_their_mean_size": 40.2}, "ωB97M-V in C-PCM against ωB97M-V": {"on_each_member's_sign": {"agree": 6, "disagree": 0}, "on_each_pair's_order": {"agree": 10, "disagree": 4, "too_close_to_tell": 1}, "mean_difference": 15.7, "mean_absolute_difference_as_percent_of_the_mean_size": 35.0, "mean_absolute_difference_in_changes_between_members_as_percent_of_their_mean_size": 167.2}}}, {"quantity": "the path's highest free energy above the separate reactants at 25 °C, in kJ/mol", "methods_and_checks": ["Each cluster is a free molecule, whose name gives the bond that breaks after a dash, or as atoms 1 and 2 of its SMILES, and one step's rate isn't a film's etch rate. The functionals' values are def2-TZVPD single points by PySCF 2.15.1, in SMD water unless another continuum is named, on B3LYP-D4's structures, which a learned potential proposed, and with B3LYP-D4's vibrations. Any CCSD(T) is Psi4 1.11's DLPNO, with MP2's correction to the basis limit and ωB97M-V's solvation. The separate reactants are the cluster alone, and the etchant with its waters, each at 1 mol/L but for water, which is pure. Every method's barrier is along the path whose top is the lowest found by ωB97M-V, though it may start from a minimum beside that path, and every method's highest free energy is on that same path, which needn't be the lowest by the other methods. These calculations missed their check against measurements. ωB97M-V's barriers are 13 kJ/mol (17%) off on average for molecules in water, and order 49 of 53 clearly different pairs rightly, but its differences are about as far off as the measured ones are large. Against films' etch rates it's 27 kJ/mol (30%) off for Si, Ge and their compounds, and 44 (54%) too low for metals' oxides. It orders only 24 of 35 clear pairs of films rightly, and wrongly makes nitride faster than silica in dilute HF, and Ge slower than Si in H₂O₂.", "The continuum alone hydrates a small ion too weakly, so with few waters the separate reactants lie too high, by tens of kJ/mol where there are none, and the levels above them are too low. The barrier can still be much higher, with so little water to carry a proton or hydrate the group that leaves.", "Water's own path also runs in such a bath, so a barrier above water's doesn't mean that this etchant slows the step.", {"for": ["Sn(OH)₃–OSn(OH)₃", "Ti(OH)₃–OTi(OH)₃", "Zr(OH)₃–OZr(OH)₃", "Hf(OH)₃–OHf(OH)₃"], "about": "A metal starts with at most four neighbours here, fewer than it has in many solids, and so may react far more easily than its film. Its levels include its uptake of water, which is taken to be fast, so they aren't like for like with a nonmetal's. It can take up only the case's own few waters, which it shares with any second metal, so it may still have too few."}], "members": [{"member": "Si(OH)₃–OSi(OH)₃", "ωB97M-V": 72.7, "PBE0-D3(BJ)": 72.3, "r²SCAN-D4": 72.8, "LC-ωPBE-D3(BJ)": 74.3, "CCSD(T)": 78.4, "ωB97M-V in C-PCM": 46.1}, {"member": "Ge(OH)₃–OGe(OH)₃", "ωB97M-V": 36.6, "PBE0-D3(BJ)": 36.2, "r²SCAN-D4": 36.1, "LC-ωPBE-D3(BJ)": 40.8, "ωB97M-V in C-PCM": 25.4}, {"member": "Sn(OH)₃–OSn(OH)₃", "ωB97M-V": -9.8, "PBE0-D3(BJ)": -16.1, "r²SCAN-D4": -15.3, "LC-ωPBE-D3(BJ)": -10.4, "ωB97M-V in C-PCM": -4.4}, {"member": "Ti(OH)₃–OTi(OH)₃", "ωB97M-V": 3.5, "PBE0-D3(BJ)": 0.8, "r²SCAN-D4": 2.7, "LC-ωPBE-D3(BJ)": -1.1, "ωB97M-V in C-PCM": 1.0}, {"member": "Zr(OH)₃–OZr(OH)₃", "ωB97M-V": -29.0, "PBE0-D3(BJ)": -34.0, "r²SCAN-D4": -30.6, "LC-ωPBE-D3(BJ)": -34.2, "ωB97M-V in C-PCM": -12.1}, {"member": "Hf(OH)₃–OHf(OH)₃", "ωB97M-V": -25.6, "PBE0-D3(BJ)": -32.0, "r²SCAN-D4": -29.0, "LC-ωPBE-D3(BJ)": -30.8, "ωB97M-V in C-PCM": -6.5}], "agreement": {"margin": 4.0, "all methods": {"on_each_member's_sign": {"agree": 5, "disagree": 0, "too_close_to_tell": 1}, "on_each_pair's_order": {"agree": 13, "disagree": 0, "too_close_to_tell": 2}}, "PBE0-D3(BJ) against ωB97M-V": {"on_each_member's_sign": {"agree": 5, "disagree": 0, "too_close_to_tell": 1}, "on_each_pair's_order": {"agree": 14, "disagree": 0, "too_close_to_tell": 1}, "mean_difference": -3.53, "mean_absolute_difference_as_percent_of_the_mean_size": 12.0, "mean_absolute_difference_in_changes_between_members_as_percent_of_their_mean_size": 7.1}, "r²SCAN-D4 against ωB97M-V": {"on_each_member's_sign": {"agree": 5, "disagree": 0, "too_close_to_tell": 1}, "on_each_pair's_order": {"agree": 14, "disagree": 0, "too_close_to_tell": 1}, "mean_difference": -1.95, "mean_absolute_difference_as_percent_of_the_mean_size": 6.7, "mean_absolute_difference_in_changes_between_members_as_percent_of_their_mean_size": 5.3}, "LC-ωPBE-D3(BJ) against ωB97M-V": {"on_each_member's_sign": {"agree": 5, "disagree": 0, "too_close_to_tell": 1}, "on_each_pair's_order": {"agree": 14, "disagree": 0, "too_close_to_tell": 1}, "mean_difference": -1.63, "mean_absolute_difference_as_percent_of_the_mean_size": 12.1, "mean_absolute_difference_in_changes_between_members_as_percent_of_their_mean_size": 10.1}, "ωB97M-V in C-PCM against ωB97M-V": {"on_each_member's_sign": {"agree": 5, "disagree": 0, "too_close_to_tell": 1}, "on_each_pair's_order": {"agree": 13, "disagree": 0, "too_close_to_tell": 2}, "mean_difference": 0.183, "mean_absolute_difference_as_percent_of_the_mean_size": 46.1, "mean_absolute_difference_in_changes_between_members_as_percent_of_their_mean_size": 45.3}}}]}